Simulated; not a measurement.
{"formula": "Sr7Al4Sn9", "space_group": "Fmm2", "property": "orbital make-up of the electronic states", "method": {"name": "r²SCAN, with Löwdin's projections of the states", "program": "our DFT code", "known_error": "In our tests on 61 crystals, our DFT code and VASP agreed within 0.05 eV on a centre and 1 point on a share nine times in ten, but another choice of orbitals often changes a share by 10 to 60% of itself, and typically moves a centre by 0.1 eV, or by 0.3 for an early metal's d and 0.7 for a metal's p."}, "notes": ["Our DFT code projects the states on free atoms' orbitals, made orthogonal by Löwdin's method, and our own script averages over energy, so counts and shares are approximate.", "A shell's centre is the mean energy of the middle 80% of its filled states, over all its element's atoms, and its marks are the means around their 10% and 90% points. Its count includes its share of the bonds, so a formally empty shell has one too.", "Energies are from the Fermi level, and states are counted down to −17 eV. A shell may have gaps between its marks, so its centre is a mean and needn't be a level. Weight in a distant band can pull a mark far out, and the centre too.", "Densities of states are of both spins, and are converged to about 5%, except beside narrow peaks and in dips. Those at the Fermi level are averaged over about 0.1 eV, so beside a steep edge they take in its tail.", "The rest of the states lies in shells that aren't named, such as most elements' outer s, or in no orbital, as between the atoms. Most metals' empty p shells aren't projected on, so their neighbours' counts and shares take in part of that weight.", "The empty d shell of Sr is projected on for the shares, and not for the counts.", "The d shell of Sr is wide enough to take in part of the neighbours' states, so its weight at the Fermi level can be too high.", "These states are calculated without spin–orbit coupling, which would split Sn 5p."], "caution": "The crystal's structure or ground state is in some doubt; see the notes after the results.", "values": {"filled_shells": {"Al 3p": {"electrons_per_atom": 2.4, "centre_eV": -3.39, "lower_mark_eV": -8.3, "upper_mark_eV": -1.1}, "Sn 5s": {"electrons_per_atom": 1.5, "centre_eV": -7.48, "lower_mark_eV": -9.6, "upper_mark_eV": -3.3}, "Sn 5p": {"electrons_per_atom": 3.3, "centre_eV": -2.44, "lower_mark_eV": -5.6, "upper_mark_eV": -0.9}}, "states_at_the_fermi_level_per_eV_per_atom": 0.35, "mean_states_per_eV_per_atom_in_ranges_from_the_fermi_level": {"−1.5 to 0 eV": 0.39, "−0.3 to 0 eV": 0.29, "0 to 0.3 eV": 0.32, "0 to 1.5 eV": 0.44}, "shares_at_the_fermi_level_percent": {"Sr 4d": 40, "Sn 5p": 33, "Al 3p": 11, "Sn 5s": 6, "the rest": 9}, "states_at_the_fermi_level_per_eV_per_atom_of_its_element": {"Sr 4d": 0.4, "Al 3p": 0.2, "Sn 5s": 0.05, "Sn 5p": 0.26}}, "structure": {"cell": {"a": 10.102, "b": 27.242, "c": 9.042}, "sites": [["Sr", "4a", 0, 0, 0], ["Sr", "8b", 0.25, 0.25, 0.1084], ["Sr", "16e", 0.2263, 0.1053, 0.3643], ["Al", "8c", 0, 0.0581, 0.6525], ["Al", "8c", 0, 0.1999, 0.8733], ["Sn", "4a", 0, 0, 0.3948], ["Sn", "8c", 0, 0.1345, 0.0881], ["Sn", "8c", 0, 0.154, 0.6231], ["Sn", "8c", 0, 0.2036, 0.3449], ["Sn", "8d", 0.217, 0, 0.6607]], "relaxed_in": "r²SCAN", "starting_structure": "a guess, made by putting other elements into a known structure and scaling its cell"}, "ground_state": {"method": "r²SCAN", "program": "our DFT code", "energy_above_hull_meV_per_atom": 40, "magnetic_order": "none"}, "notes_on_the_results": {"notes": ["Within 1.5 eV of the Fermi level the density of states, per eV and atom and averaged over about 0.1 eV, is highest (0.82) at −1.35 eV. Within 1.5 eV of the Fermi level it is lowest (0.20) at −0.35 eV.", "The remaining notes are on the crystal's structure and ground state.", "The crystal's relaxation moved far from the starting structure."]}, "run_times": {"this_property": ["Our DFT code, r²SCAN single point with density of states, 2 runs (20 atoms, 6×6×6 k-mesh, 10×10×10 k-mesh for the density of states): 3.4 to 3.6 min each on 16 vCPUs (AMD EPYC).", "Of these, the runs added for the analysis of the shells (methods run: r²SCAN) used 54 vCPU-minutes.", "Of these, the runs added for the analysis of the Fermi level (methods run: r²SCAN) used 58 vCPU-minutes.", "A calculation may also rest on runs that weren't added for it."]}}